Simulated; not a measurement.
{"formula": "Pd11In5", "space_group": "P2/m", "property": "plasma frequency and Fermi velocity", "method": {"name": "r²SCAN", "program": "The DFT code and BoltzTraP2 26.3.1", "known_error": "In our tests on 28 metals, its plasma frequencies missed the measured ones by 13% in the median and were mostly too high, most of all in the magnets Fe and FeSn, at 1.7 and 2.6 times the measured."}, "notes": ["BoltzTraP2 interpolated the bands from 1630 irreducible k-points. The sums over the Fermi surface are at 300 K, without spin–orbit coupling. The plasma frequency is Drude's, unscreened. All electrons are taken to have one mean free path λ, which isn't calculated. Correlations that make electrons heavier are left out."], "values": {"plasma_frequency_eV": 3.85, "rms_fermi_velocity_1e5_m_per_s": 6.47, "resistivity_times_mean_free_path_1e-16_ohm_m2": 22.5, "lowest_plasma_frequency_eV": 3.6, "highest_plasma_frequency_eV": 4.26, "resistivity_times_mean_free_path_along_best_axis_1e-16_ohm_m2": 20.0, "resistivity_times_mean_free_path_along_worst_axis_1e-16_ohm_m2": 25.0}, "structure": {"cell": {"a": 5.657, "b": 4.102, "c": 11.295, "beta": 93.25}, "sites": [["Pd", "1a", 0, 0, 0], ["Pd", "1c", 0, 0, 0.5], ["Pd", "1d", 0.5, 0, 0], ["Pd", "2m", 0.0349, 0, 0.2475], ["Pd", "2m", 0.4701, 0, 0.7459], ["Pd", "2n", 0.238, 0.5, 0.8799], ["Pd", "2n", 0.2854, 0.5, 0.3835], ["In", "1g", 0.5, 0, 0.5], ["In", "2n", 0.2003, 0.5, 0.6416], ["In", "2n", 0.2658, 0.5, 0.1256]], "relaxed_in": "r²SCAN", "starting_structure": "a guess, made by putting other elements into another crystal's structure, and relaxing or resizing it with learned potentials"}, "ground_state": {"method": "r²SCAN", "program": "dft", "energy_above_hull_meV_per_atom": 7, "magnetic_order": "none"}, "notes_on_the_results": {"notes": ["The plasma frequency is 4.26 eV at 5° from [101], 3.67 along b and 3.60 at 29° from a, with a root mean square of 3.85. On their own k-mesh, these sums have 0.22 states per eV and atom at the Fermi level.", "The resistivity times λ is 20.0 × 10⁻¹⁶ Ω m² at 12° from [101], 23.2 along b and 25.0 at 25° from [10−1], with a harmonic mean of 22.5."]}, "run_times": {"this_property": ["r²SCAN single point with band energies, 9 runs (16 atoms, 180 k-points): from 22 s to 77 s (both of those: bands at 543 k-points) on 16 vCPUs, summing to 6.2 min.", "BoltzTraP2, band interpolation and Boltzmann transport, 4 runs (16 atoms, 9 bands): from 4 s (82 irreducible k-points) to 21 s (1,630 irreducible k-points) on 4 vCPUs, summing to 38 s.", "Together these used 1.7 vCPU-hours."]}}